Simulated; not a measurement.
{"series": "Selective deposition: Hf(NMe₂)₄ [tetrakis(dimethylamido)hafnium] on a layer of Si(nPr)Cl₃ [trichloro(propyl)silane] on each surface", "what_changes": "the surface", "about": "These values are gathered from the members' own records, and the series may have further members that aren't given here. A pair of members is compared in the methods that have both. The methods disagree on it if two put it in opposite orders, each by more than any stated margin, and it's otherwise too close to tell if one is within that margin. Signs are counted likewise. A percentage is null where the mean size is within the margin. Agreement between methods doesn't show that they're right.", "quantities": [{"quantity": "the whole precursor's adsorption energy on the full layer, in eV", "methods_and_checks": ["Plane-wave PAW DFT on slabs in the DFT code. Learned potentials proposed the structures, r²SCAN+rVV10 converged them, and any other method is a single point on those. Energies have no zero-point terms. Each member has the fastest of its searched reactions, by transition-state theory at 250 °C and 10 Pa, so the sort can change along the series. A product can fall back until its by-product leaves, or until a further step uses it up, which is assumed to take a second. An H atom that splits off an arriving molecule on a metal is assumed not to return. The layer is one packing in a small periodic cell, on an ideal slab, and a missing molecule repeats in every cell. A real layer has a range of gaps, and boundaries and dirt, and can spread aside to make room. A co-reactant can also change it, as by hydrolysing a silane's remaining ligands. So these numbers don't say whether a real film grows. No barrier in a layer has been checked against a measurement. Forty cases on layers were searched again, from another seed and with twice the effort. In r²SCAN+rVV10, 76 bound states moved by 0.06 eV on average (5% of the binding), and three were lower by 0.2 to 0.9 eV. 126 reactions' tops moved by 0.15 eV (13% of their mean distance from the gas's level): 12 were lower by 0.2 to 1.3 eV, and 14 higher by 0.2 to 1.0. So the fastest rate at 250 °C moved over a hundredfold on 17 of 75 faces. Both searches share their potentials and their rules for sites, and can miss the same path. These are calculated steps on ideal slabs, and no forecast of whether or where a film grows, even where the methods agree. A rule that we built on such steps called 22 of 50 published cases of selective deposition rightly (44%), where always saying “no selectivity” gets 25."], "members": [{"member": "amorphous Si₃N₄ with 4.3 NH₂ and 4.3 NH per nm²", "r²SCAN+rVV10": -0.79, "rev-vdW-DF2": -0.69, "optB88-vdW": -1.09, "HSE06-D3(BJ)": -0.83, "ωB97M-V": -0.93}, {"member": "bare Cu(111)", "r²SCAN+rVV10": -0.74, "rev-vdW-DF2": -0.64, "optB88-vdW": -0.93}, {"member": "bare Ru(0001)", "r²SCAN+rVV10": -1.83, "rev-vdW-DF2": -1.33, "optB88-vdW": -1.6}, {"member": "bare W(110)", "r²SCAN+rVV10": -1.56, "rev-vdW-DF2": -1.16, "optB88-vdW": -1.44}]}, {"quantity": "the energy of the fastest reaction's top on the full layer, from the reactants, in eV", "methods_and_checks": ["Plane-wave PAW DFT on slabs in the DFT code. Learned potentials proposed the structures, r²SCAN+rVV10 converged them, and any other method is a single point on those. Energies have no zero-point terms. Each member has the fastest of its searched reactions, by transition-state theory at 250 °C and 10 Pa, so the sort can change along the series. A product can fall back until its by-product leaves, or until a further step uses it up, which is assumed to take a second. An H atom that splits off an arriving molecule on a metal is assumed not to return. The layer is one packing in a small periodic cell, on an ideal slab, and a missing molecule repeats in every cell. A real layer has a range of gaps, and boundaries and dirt, and can spread aside to make room. A co-reactant can also change it, as by hydrolysing a silane's remaining ligands. So these numbers don't say whether a real film grows. No barrier in a layer has been checked against a measurement. Forty cases on layers were searched again, from another seed and with twice the effort. In r²SCAN+rVV10, 76 bound states moved by 0.06 eV on average (5% of the binding), and three were lower by 0.2 to 0.9 eV. 126 reactions' tops moved by 0.15 eV (13% of their mean distance from the gas's level): 12 were lower by 0.2 to 1.3 eV, and 14 higher by 0.2 to 1.0. So the fastest rate at 250 °C moved over a hundredfold on 17 of 75 faces. Both searches share their potentials and their rules for sites, and can miss the same path. These are calculated steps on ideal slabs, and no forecast of whether or where a film grows, even where the methods agree. A rule that we built on such steps called 22 of 50 published cases of selective deposition rightly (44%), where always saying “no selectivity” gets 25."], "members": [{"member": "amorphous Si₃N₄ with 4.3 NH₂ and 4.3 NH per nm²", "note": "N–H* + Hf(NMe₂)₄ → N–Hf(NMe₂)₃* + HNMe₂.", "r²SCAN+rVV10": 1.7, "rev-vdW-DF2": 1.88, "optB88-vdW": 1.47, "HSE06-D3(BJ)": 1.78, "ωB97M-V": 1.6}, {"member": "bare Cu(111)", "note": "Hf(NMe₂)₄ → C₈H₂₃HfN₄* + H*, by C–H scission. Somewhere on its path inhibitors have moved across the face, with no barrier calculated for that.", "r²SCAN+rVV10": -0.28, "rev-vdW-DF2": -0.25, "optB88-vdW": -0.68}, {"member": "bare Ru(0001)", "note": "Hf(NMe₂)₄ → C₈H₂₃HfN₄* + H*, by C–H scission.", "r²SCAN+rVV10": -1.4, "rev-vdW-DF2": -0.93, "optB88-vdW": -1.09}, {"member": "bare W(110)", "note": "[Cl]* + Hf(NMe₂)₄ → NMe₂* + [Cl]Hf(NMe₂)₃, where the inhibitor's group is in square brackets. Its top is a constrained structure, and no saddle.", "r²SCAN+rVV10": -0.91, "rev-vdW-DF2": -0.6, "optB88-vdW": -0.9}]}, {"quantity": "the whole precursor's adsorption energy on the layer with one molecule missing, in eV", "methods_and_checks": ["Plane-wave PAW DFT on slabs in the DFT code. Learned potentials proposed the structures, r²SCAN+rVV10 converged them, and any other method is a single point on those. Energies have no zero-point terms. Each member has the fastest of its searched reactions, by transition-state theory at 250 °C and 10 Pa, so the sort can change along the series. A product can fall back until its by-product leaves, or until a further step uses it up, which is assumed to take a second. An H atom that splits off an arriving molecule on a metal is assumed not to return. The layer is one packing in a small periodic cell, on an ideal slab, and a missing molecule repeats in every cell. A real layer has a range of gaps, and boundaries and dirt, and can spread aside to make room. A co-reactant can also change it, as by hydrolysing a silane's remaining ligands. So these numbers don't say whether a real film grows. No barrier in a layer has been checked against a measurement. Forty cases on layers were searched again, from another seed and with twice the effort. In r²SCAN+rVV10, 76 bound states moved by 0.06 eV on average (5% of the binding), and three were lower by 0.2 to 0.9 eV. 126 reactions' tops moved by 0.15 eV (13% of their mean distance from the gas's level): 12 were lower by 0.2 to 1.3 eV, and 14 higher by 0.2 to 1.0. So the fastest rate at 250 °C moved over a hundredfold on 17 of 75 faces. Both searches share their potentials and their rules for sites, and can miss the same path. These are calculated steps on ideal slabs, and no forecast of whether or where a film grows, even where the methods agree. A rule that we built on such steps called 22 of 50 published cases of selective deposition rightly (44%), where always saying “no selectivity” gets 25."], "members": [{"member": "amorphous Si₃N₄ with 4.3 NH₂ and 4.3 NH per nm²", "note": "The full layer's own pose binds less well without the missing molecule.", "r²SCAN+rVV10": -0.63, "rev-vdW-DF2": -0.56, "optB88-vdW": -0.87, "HSE06-D3(BJ)": -0.69, "ωB97M-V": -0.72}, {"member": "bare Cu(111)", "r²SCAN+rVV10": -1.25, "rev-vdW-DF2": -1.11, "optB88-vdW": -1.54}, {"member": "bare Ru(0001)", "r²SCAN+rVV10": -4.05, "rev-vdW-DF2": -3.24, "optB88-vdW": -3.28}, {"member": "bare W(110)", "r²SCAN+rVV10": -3.85, "rev-vdW-DF2": -3.3, "optB88-vdW": -3.36}]}, {"quantity": "the energy of the fastest reaction's top on the layer with one molecule missing, from the reactants, in eV", "methods_and_checks": ["Plane-wave PAW DFT on slabs in the DFT code. Learned potentials proposed the structures, r²SCAN+rVV10 converged them, and any other method is a single point on those. Energies have no zero-point terms. Each member has the fastest of its searched reactions, by transition-state theory at 250 °C and 10 Pa, so the sort can change along the series. A product can fall back until its by-product leaves, or until a further step uses it up, which is assumed to take a second. An H atom that splits off an arriving molecule on a metal is assumed not to return. The layer is one packing in a small periodic cell, on an ideal slab, and a missing molecule repeats in every cell. A real layer has a range of gaps, and boundaries and dirt, and can spread aside to make room. A co-reactant can also change it, as by hydrolysing a silane's remaining ligands. So these numbers don't say whether a real film grows. No barrier in a layer has been checked against a measurement. Forty cases on layers were searched again, from another seed and with twice the effort. In r²SCAN+rVV10, 76 bound states moved by 0.06 eV on average (5% of the binding), and three were lower by 0.2 to 0.9 eV. 126 reactions' tops moved by 0.15 eV (13% of their mean distance from the gas's level): 12 were lower by 0.2 to 1.3 eV, and 14 higher by 0.2 to 1.0. So the fastest rate at 250 °C moved over a hundredfold on 17 of 75 faces. Both searches share their potentials and their rules for sites, and can miss the same path. These are calculated steps on ideal slabs, and no forecast of whether or where a film grows, even where the methods agree. A rule that we built on such steps called 22 of 50 published cases of selective deposition rightly (44%), where always saying “no selectivity” gets 25."], "members": [{"member": "amorphous Si₃N₄ with 4.3 NH₂ and 4.3 NH per nm²", "note": "N–H* + Hf(NMe₂)₄ → N–Hf(NMe₂)₃* + HNMe₂.", "r²SCAN+rVV10": 0.5, "rev-vdW-DF2": 0.75, "optB88-vdW": 0.32, "HSE06-D3(BJ)": 0.45, "ωB97M-V": 0.31}, {"member": "bare Cu(111)", "note": "Hf(NMe₂)₄ → C₈H₂₃HfN₄* + H*, by C–H scission. Somewhere on its path inhibitors have moved across the face, with no barrier calculated for that.", "r²SCAN+rVV10": -0.67, "rev-vdW-DF2": -0.47, "optB88-vdW": -0.79}, {"member": "bare Ru(0001)", "note": "Hf(NMe₂)₄ → C₈H₂₃HfN₄* + H*, by C–H scission. Somewhere on its path inhibitors have moved across the face, with no barrier calculated for that.", "r²SCAN+rVV10": -3.56, "rev-vdW-DF2": -2.79, "optB88-vdW": -2.74}, {"member": "bare W(110)", "note": "Hf(NMe₂)₄ → C₈H₂₃HfN₄* + H*, by C–H scission. Somewhere on its path inhibitors have moved across the face, with no barrier calculated for that.", "r²SCAN+rVV10": -3.45, "rev-vdW-DF2": -2.93, "optB88-vdW": -2.94}]}]}